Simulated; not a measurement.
{"property": "segregation of a dopant, solute or vacancy to a planar fault", "host": "RuAl", "host_structure": "B2", "fault": "antiphase boundary on (1 1 0), with a shift of 1/2[1 -1 1]", "guest": "W on a site of Ru", "series": ["Guests on sites of Ru at the antiphase boundary on (1 1 0), with a shift of 1/2[1 -1 1] in B2 RuAl"], "definition": "A segregation energy is that of the cell with the guest at a site, less that with it at the reference, 11.6 Å from the fault's middle. A negative one means that the fault binds the guest. As the clean fault relaxed, its two sides moved 0.6 Å sideways from the ideal structure's.", "method": "r²SCAN, with plane waves and PAW, in a fixed periodic cell of 132 sites, in which the faults lie 23 Å apart and the guest 8.4 Å from its images. The learned potential PET-MAD, which knows no charge, relaxed 15 starts, with the guest or its neighbours pushed off each site. r²SCAN relaxed every atom, from each ideal site, keeping each start's symmetry. The plane waves faded out smoothly about a cutoff of 450 eV, with Gaussian smearing of 0.2 eV, and energies are taken to zero width. It was relaxed on 3×3×1 k-points, and its energy is on 9×8×2. The DFT code's search for lower electronic states ran on each final structure, on the coarser mesh, and included magnetic ones. PBEsol and RPBE repeated the main sites as single points on r²SCAN's structures, at 360 and 360 eV. The structures were scaled by 0.998 for PBEsol and 1.013 for RPBE, which brings the pure host to that functional's own volume. There is no spin–orbit coupling, and no vibration or temperature. Neighbours are listed out to 3.15 Å, or to 1.22 times the nearest one's distance if that is more. As the guest left the centre of a far site, it was also pushed that way at each site where it had stayed at the centre, and relaxed again.", "known_errors": "These segregation energies haven't been checked against measurements. Wider or longer cells, or denser k-meshes, moved the energies of ten substitutional solutes in nonmagnetic elemental metals by 0.005 eV (5%) on average, and at most by 0.02. Larger cells weren't tried in compounds. A search with three times the starts and no symmetry changed one of 13 cases drawn at random, none of them an interstitial, by over 0.01 eV. That was Ni in TiN, by 0.06, which can leave its site in several directions. A metal's expansion is an estimate, corrected by the finer mesh's stress and a guessed stiffness, and can differ by 0.05 Å from its relaxed structure's.", "doubts": ["Some of these results are doubtful; see the notes after them."], "segregation_energy_on_the_site_nearest_the_fault's_middle_eV": {"r2SCAN": -0.257, "PBEsol": -0.372, "RPBE": -0.321}, "agreement": "The methods agree on the sign. They span 0.115, or 36% of their mean size.", "sites": [{"height_ang": -0.97, "segregation_energy_eV": {"r2SCAN": -0.257, "PBEsol": -0.372, "RPBE": -0.321}, "r2SCAN": {"without_the_guest": {"neighbours_ang": "2 Al at 2.578, 2 Al at 2.598, 2 Ru at 2.627, 2 Al at 2.670, 1 Al at 2.761, 2 Ru at 2.983, 1 Ru at 3.026, 1 Ru at 3.058"}, "neighbours_ang": "2 Ru at 2.599, 2 Al at 2.675, 1 Ru at 2.692, 3 Al at 2.740, 1 Al at 2.747, 1 Al at 2.882, 1 Ru at 2.956, 1 Ru at 2.976, 1 Ru at 3.056", "move_off_the_site_ang": 0.12, "segregation_on_the_coarser_mesh_eV": -0.205}}, {"height_ang": -3.16, "segregation_energy_eV": {"r2SCAN": 0.305, "PBEsol": 0.264, "RPBE": 0.254}, "r2SCAN": {"without_the_guest": {"neighbours_ang": "2 Al at 2.525, 4 Al at 2.583, 2 Al at 2.588, 3 Ru at 2.983, 1 Ru at 2.998, 1 Ru at 3.026, 1 Ru at 3.058"}, "neighbours_ang": "1 Ru at 2.527, 1 Ru at 2.548, 1 Al at 2.642, 1 Al at 2.653, 1 Al at 2.732, 2 Al at 2.744, 1 Al at 2.755, 2 Al at 2.808, 1 Ru at 2.871, 1 Ru at 2.925", "move_off_the_site_ang": 0.29, "segregation_on_the_coarser_mesh_eV": 0.31}}, {"height_ang": -5.28, "segregation_energy_eV": {"r2SCAN": -0.031}, "r2SCAN": {"without_the_guest": {"neighbours_ang": "2 Al at 2.574, 4 Al at 2.580, 2 Al at 2.585, 3 Ru at 2.982, 2 Ru at 2.986, 1 Ru at 2.998"}, "neighbours_ang": "1 Ru at 2.593, 1 Ru at 2.604, 1 Al at 2.668, 1 Al at 2.677, 2 Al at 2.743, 2 Al at 2.752, 1 Al at 2.817, 1 Al at 2.824, 1 Ru at 2.830, 1 Ru at 2.881, 2 Ru at 3.074", "move_off_the_site_ang": 0.21, "segregation_on_the_coarser_mesh_eV": -0.012}}, {"height_ang": -9.5, "segregation_energy_eV": {"r2SCAN": -0.034}, "r2SCAN": {"without_the_guest": {"neighbours_ang": "8 Al at 2.584, 5 Ru at 2.982, 1 Ru at 2.985"}, "neighbours_ang": "1 Ru at 2.610, 1 Ru at 2.630, 1 Al at 2.655, 1 Al at 2.704, 1 Ru at 2.708, 2 Al at 2.734, 2 Al at 2.777, 1 Al at 2.788, 1 Al at 2.825, 1 Ru at 2.969, 1 Ru at 3.048, 1 Ru at 3.059", "move_off_the_site_ang": 0.21, "segregation_on_the_coarser_mesh_eV": -0.034}}, {"height_ang": -11.61, "role": "the reference", "stands_at_eV": 0.0, "r2SCAN": {"without_the_guest": {"neighbours_ang": "8 Al at 2.583, 6 Ru at 2.983"}, "neighbours_ang": "2 Ru at 2.597, 1 Al at 2.668, 1 Al at 2.675, 3 Al at 2.751, 1 Al at 2.760, 1 Al at 2.808, 1 Al at 2.814, 1 Ru at 2.833, 1 Ru at 2.872, 1 Ru at 3.064, 1 Ru at 3.078", "move_off_the_site_ang": 0.22}}], "relaxation_volume_at_the_reference_from_the_cell's_pressure_r2SCAN_ang3": 5.3, "clean_fault_r2SCAN": {"energy_mJ_per_m2": 610, "expansion_along_the_normal_ang": 0.17, "volume_for_each_site_ang3": 13.37}, "perfect_crystal_r2SCAN": {"space_group": "Pm-3m (221)", "unstrained_cell_to_which_the_indices_refer": {"a_ang": 2.983, "b_ang": 2.983, "c_ang": 2.983, "alpha": 90.0, "beta": 90.0, "gamma": 90.0}, "bulk_modulus_at_fixed_shape_and_sites_GPa": 220}, "structures_r2SCAN": {"about": "The atoms are those nearest the guest, in Å from it, with z along the fault's normal.", "cell_ang": [[0.0, 8.438, 0.0], [-8.95, 0.0, 0.0], [-1.492, 0.559, 23.374]], "at_a_height_of_-0.97_ang": ["W 0.000 0.000 0.000", "Ru -1.472 0.434 2.096", "Ru 1.476 0.435 2.096", "Al -1.614 2.132 -0.019", "Al 1.626 2.126 -0.021", "Ru 0.005 1.867 -1.940", "Al -1.534 -2.264 -0.119", "Al 1.548 -2.259 -0.116", "Al -1.561 -0.176 -2.247", "Al 1.574 -0.175 -2.244", "Al 0.002 -1.708 2.321", "Ru -2.953 -0.130 -0.008", "Ru 2.974 -0.130 -0.004", "Ru 0.006 -2.227 -2.093", "Al 0.001 2.531 2.304", "Ru 0.008 4.118 0.045", "Al 2.982 -1.681 2.298", "Al -2.984 -1.679 2.298", "Ru -2.973 1.973 -2.143", "Ru 2.984 1.974 -2.143", "Ru 0.007 -0.127 -4.252", "Ru -2.990 -2.269 -2.168", "Ru 3.001 -2.268 -2.167", "Al 0.002 0.449 4.337", "Al 3.003 2.541 2.332", "Al -3.004 2.540 2.332", "Ru 1.491 -3.791 2.150", "Ru -1.491 -3.790 2.152"], "at_the_reference": ["W 0.000 0.000 0.000", "Ru 0.007 1.738 -1.928", "Ru 0.014 1.732 1.936", "Al -1.654 2.093 0.004", "Al 1.677 2.084 0.003", "Al -1.571 -0.259 2.243", "Al -1.575 -0.255 -2.240", "Al 1.596 -0.253 -2.230", "Al 1.596 -0.260 2.237", "Al -1.500 -2.374 0.005", "Al 1.522 -2.366 0.005", "Ru -2.827 -0.191 0.001", "Ru 2.865 -0.192 0.005", "Ru 0.009 -2.269 -2.058", "Ru 0.014 -2.279 2.069", "Ru 0.013 4.003 0.004", "Ru -2.972 1.890 2.130", "Ru -2.977 1.896 -2.124", "Ru 2.997 1.897 -2.124", "Ru 3.000 1.890 2.131", "Ru 0.010 -0.211 -4.224", "Ru 0.015 -0.214 4.231", "Ru -2.986 -2.331 -2.110", "Ru -2.982 -2.339 2.117", "Ru 3.004 -2.333 -2.110", "Ru 3.010 -2.339 2.118", "Al -1.473 4.004 2.109", "Al -1.478 4.009 -2.099", "Al 1.496 4.007 -2.100", "Al 1.501 4.003 2.108"]}, "notes_on_the_results": {"doubts": ["The two farthest sites differ by 0.034 eV, or 11% of the largest energy near the fault, so the reference is that uncertain."]}, "run_times": ["r²SCAN relaxation of the perfect crystal, in the DFT code (2 atoms): 15 s on 8 vCPUs (AMD EPYC).", "a search of a boundary's structures on the learned potential PET-MAD (22 atoms): 35 s on 16 vCPUs (Intel Xeon).", "r²SCAN relaxation of a fault, with single points of it and of the perfect crystal, in the DFT code (22 atoms): 581 s on 16 vCPUs (AMD EPYC).", "a search of a guest's sites and forms on the learned potential PET-MAD (132 atoms): 52 s on 16 vCPUs (Intel Xeon).", "r²SCAN runs of the wide cell without a guest, in the DFT code, 2 runs (132 atoms): 252 to 456 s each on 16 vCPUs (AMD EPYC).", "r²SCAN relaxation and single point of a guest at one site, in the DFT code, 6 runs (132 atoms): 950 to 2,868 s each on 16 vCPUs (AMD EPYC, Intel Xeon).", "PBEsol search for the perfect crystal's volume, in the DFT code (2 atoms): 6 s on 8 vCPUs (AMD EPYC).", "PBEsol single points on r²SCAN's structures, in the DFT code, 3 runs (132 atoms): 337 to 606 s each on 16 vCPUs (AMD EPYC, Intel Xeon).", "RPBE search for the perfect crystal's volume, in the DFT code (2 atoms): 9 s on 8 vCPUs (AMD EPYC).", "RPBE single points on r²SCAN's structures, in the DFT code, 3 runs (132 atoms): 423 to 602 s each on 16 vCPUs (AMD EPYC)."]}